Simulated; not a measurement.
{"series": "Pairs of N on a site of O with a defect on a site of Mg in rock-salt MgO, at the charge -2", "what_changes": "the partner", "about": "These values are gathered from the members' own records, and the series may have further members that aren't given here. A pair of members is compared in the methods that have both. The methods disagree on it if two put it in opposite orders, each by more than any stated margin, and it's otherwise too close to tell if one is within that margin. Signs are counted likewise. A percentage is null where the mean size is within the margin. Agreement between methods doesn't show that they're right.", "quantities": [{"quantity": "the relaxation volume with the Fermi level tied to the valence band's edge, in Å³", "methods_and_checks": ["Plane-wave PAW DFT, from supercells' stresses, with each method on its own lattice. Against measurements, and as a share of their mean size, HSE06 missed the volumes of 12 dopants in Si, Ge, GaAs and diamond by 20% on average, the pressure shifts of 16 levels in Si, Ge, GaAs and InP by 19%, and the traceless dipoles of 6 defects in Si and diamond by 26%, with every clear sign right. Most of those levels' shifts are largely the band's own. No other host was checked, and so no oxide or nitride."], "members": [{"member": "B on a site of Mg", "HSE06": 15.8, "DD-r²SCAN": 15.7, "r²SCAN": 15.6}, {"member": "a vacancy of Mg", "HSE06": 7.4, "DD-r²SCAN": 7.2, "r²SCAN": 6.9}], "agreement": {"margin": 0.7, "all methods": {"on_each_member's_sign": {"agree": 2, "disagree": 0}, "on_each_pair's_order": {"agree": 1, "disagree": 0}}, "DD-r²SCAN against HSE06": {"on_each_member's_sign": {"agree": 2, "disagree": 0}, "on_each_pair's_order": {"agree": 1, "disagree": 0}, "mean_difference": -0.15, "mean_absolute_difference_as_percent_of_the_mean_size": 1.3, "mean_absolute_difference_in_changes_between_members_as_percent_of_their_mean_size": 1.2}, "r²SCAN against HSE06": {"on_each_member's_sign": {"agree": 2, "disagree": 0}, "on_each_pair's_order": {"agree": 1, "disagree": 0}, "mean_difference": -0.35, "mean_absolute_difference_as_percent_of_the_mean_size": 3.0, "mean_absolute_difference_in_changes_between_members_as_percent_of_their_mean_size": 3.6}}}]}